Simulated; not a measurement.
{"property": "nucleation of a metal on a surface: a small cluster, flat against heaped", "metal": "Rh", "atoms": 6, "substrate": "TiN(111), with a full layer of O in the places of the next N, and H on one O in three", "series": ["Rh clusters on TiN(111), with a full layer of O in the places of the next N, and H on one O in three, by the number of atoms", "Clusters of 6 atoms on TiN(111), with a full layer of O in the places of the next N, and H on one O in three, by the metal", "Clusters of 6 Rh atoms, by the substrate"], "slab": "The slab was cut from the bulk crystal, with 7 atomic layers, of which 4 are Ti. The lowest 3 are held at the bulk's places. A held layer of O covers its back. Its cell has 112 atoms. The full, ordered layer is an idealised ending.", "method": "Plane-wave PAW DFT, with a dipole correction, a 3×3 k-mesh and 0.15 eV of Gaussian smearing, from which the energies are extrapolated to none. r²SCAN+rVV10 (cutoff 570 eV) chose the structures. RPBE (510 eV) and PBEsol (510 eV) relaxed those again wherever they give a value, with no wider search. All are on r²SCAN+rVV10's lattice. In the DFT code each final energy had a search for lower electronic states with collinear spins, which doesn't try every magnetic order. There is no spin–orbit, zero-point or thermal term, and no vibrations were calculated. The free atom is in each method's lowest state, which needn't be the real atom's.", "search": "The learned potentials PET-MAD-S v1.6.0 and PET-OMat-S v1.0.0 (with D3) and a third one relaxed 546 random, grown and altered starts, and any that split or came within 4.3 Å of its periodic image was dropped. r²SCAN+rVV10 at 450 eV on a 2×2 k-mesh shifted off Γ began to relax 21 of their low structures, and went on with 5, of which 3 had the full settings. A potential also chose some of the relaxations' steps, but every structure here ends on DFT's own forces (at most 0.06 eV/Å, or 0.08 in the other relaxed methods).", "definitions": "A cluster is heaped if an atom sits on top of others, or stands over 1.2 Å above one and clearly further from the slab, so an upright one counts. Any other is called flat, and can be tilted, puckered or even three-dimensional. Either may be a saddle. One under which a bond of the slab has parted counts apart, as reacted. Reactions, alloying and defects weren't searched for. But for their difference, the energies are of the lower of flat and heaped, and a positive binding is a gain.", "known_errors": "This method missed our own marks against measurements. In r²SCAN+rVV10, dimers' binding on metals had a median error of 47% (0.09 eV; always guessing the measured median gives 34%), too strong in 6 of 14, with the right sign in 10 of 11 changes over 0.1 eV. Lone atoms' binding, nearly all on metals, had a median error of 26% (0.53 eV; always guessing the measured median gives 15%), too strong in 21 of 26, with the right sign in 48 of 62 changes over 0.1 eV. Whether the flat cluster of six is the lower gave the observed wetting in 50 of 59 pairs, and wrongly said 'wets' in 9 and 'does not wet' in 0, while guessing that metals alone are wetted gets 50. No nitride, silica or passivated face was among these. A search of twice the effort from another seed, on 25 random pairs of this sort, ended over 0.1 eV lower for 8 of 129 structures and as much higher for 1 (by at most 1.2 eV, or 11% of that one's binding against free atoms). It found 6 forms that the first hadn't, and missed 3. With a denser mesh (and a metal one layer thicker) or a wider sheet, the binding per atom of 12 clusters of four against free atoms moved by at most 0.09 eV (2%). Heaped less flat moved by at most 0.11 eV (10% of its mean size), but for one case whose new search missed the lowest heap, by 2.0 eV.", "doubts": ["Some of these results are doubtful; see the notes after them."], "energies_eV": {"binding per atom, against lone adatoms": {"r²SCAN+rVV10": 1.64, "RPBE": 1.81, "PBEsol": 1.61}, "binding of the last atom, against a lone adatom": {"r²SCAN+rVV10": 2.76, "RPBE": 2.11, "PBEsol": 2.42}, "energy per atom over the bulk metal": {"r²SCAN+rVV10": 2.39, "RPBE": 2.07, "PBEsol": 2.55}, "binding per atom, against free atoms": {"r²SCAN+rVV10": 3.39, "RPBE": 2.91, "PBEsol": 4.12}, "binding against two clusters, of 4 and 2 atoms": {"r²SCAN+rVV10": 3.97, "RPBE": 4.19, "PBEsol": 4.03}, "binding against two clusters, of 3 and 3 atoms": {"r²SCAN+rVV10": 4.35, "RPBE": 3.87, "PBEsol": 4.76}}, "agreement_on_the_sign": {"binding per atom, against lone adatoms": "all 3 methods agree"}, "forms_not_found": {"flat": "Of the flat structures that r²SCAN+rVV10 followed, 8 became heaped."}, "reacted_over_the_lowest_intact_in_r²SCAN+rVV10_eV": -1.48, "structures_in_r²SCAN+rVV10": {"surface_cell_ang": [[10.35, 0.0], [-5.17, 8.96]], "heaped": {"shape": "three-dimensional", "raised_atoms": 2, "distances_between_neighbours_ang": [2.45, 2.46, 2.53, 2.53, 2.54, 2.54, 2.54, 2.54, 2.55, 2.55, 2.56, 2.65], "each_atom's_nearest_in_the_slab_ang": ["H 3.88", "O 2.08", "H 3.89", "O 2.08", "H 2.12", "O 2.09"], "heights_over_the_clean_slab's_highest_atom_but_H_ang": [4.09, 1.98, 4.09, 1.96, 3.04, 1.97], "largest_move_of_a_slab_atom_but_H_ang": 0.07, "bader_charge_e": 0.5, "atoms'_Hirshfeld_moments_muB": [1.4, 1.4, 1.4, 1.4, 1.5, 1.4], "moment_of_the_cell_muB": 8.5, "work_function_eV": 3.74, "binding_within_the_cluster_lifted_off_and_frozen_eV": 16.77, "binding_of_that_frozen_cluster_to_the_slab_eV": 3.6, "distance_to_its_periodic_image_ang": 6.2, "atoms_from_its_middle_ang": ["Rh -1.28 -0.57 1.24", "Rh -2.10 0.38 -0.88", "Rh 1.29 -0.54 1.23", "Rh 0.01 -1.04 -0.89", "Rh -0.01 1.37 0.18", "Rh 2.09 0.41 -0.88"], "nearest_slab_atoms_ang": ["O 0.01 -1.12 -2.97", "O -2.59 0.42 -2.90", "O 2.62 0.41 -2.90", "H 0.02 1.72 -1.91", "H -2.55 -2.48 -1.89", "H 2.56 -2.49 -1.89", "O 0.01 1.91 -2.91", "Ti 0.90 0.37 -4.03"]}, "reacted": {"shape": "three-dimensional", "distances_between_neighbours_ang": [2.38, 2.42, 2.45, 2.47, 2.51, 2.52, 2.55, 2.59, 2.6, 2.75, 3.07], "each_atom's_nearest_in_the_slab_ang": ["O 2.14", "H 2.47", "O 2.09, O 2.10", "H 1.57, O 2.18, O 2.18", "H 1.68, O 2.19", "H 1.76"], "heights_over_the_clean_slab's_highest_atom_but_H_ang": [1.72, 3.42, 1.05, 1.5, 1.69, 3.41], "slab_bonds_parted": {"H–O": 2}, "largest_move_of_a_slab_atom_but_H_ang": 0.36, "bader_charge_e": 1.12, "atoms'_Hirshfeld_moments_muB": [0.0, 0.8, 0.1, 0.1, 0.3, 1.1], "moment_of_the_cell_muB": 2.3, "work_function_eV": 3.93, "distance_to_its_periodic_image_ang": 6.9, "atoms_from_its_middle_ang": ["Rh 1.72 -0.87 -0.41", "Rh 0.44 0.33 1.29", "Rh -0.67 -1.27 -1.08", "Rh 1.44 1.52 -0.64", "Rh -1.27 1.09 -0.44", "Rh -1.65 -0.81 1.28"], "nearest_slab_atoms_ang": ["H 2.19 1.97 0.67", "H -2.54 0.49 0.47", "O 0.34 -2.73 -2.18", "O -2.44 -1.13 -2.20", "O 2.93 -1.06 -2.16", "O 0.43 0.70 -2.38", "O 2.87 1.98 -2.22", "O -2.28 1.98 -2.17", "Ti -1.39 -2.48 -3.24", "Ti -1.41 0.39 -3.02", "Ti 1.12 -1.05 -3.03", "O 0.34 3.47 -2.27", "Ti 1.23 2.07 -3.41", "H -2.29 -4.06 -1.19", "N -0.54 -1.02 -4.40"]}}, "lone_adatom": {"binding_against_the_free_atom_eV": {"r²SCAN+rVV10": 1.76, "RPBE": 1.11, "PBEsol": 2.51}, "in_r²SCAN+rVV10": {"each_atom's_nearest_in_the_slab_ang": ["O 2.09, O 2.09, H 2.33"], "heights_over_the_clean_slab's_highest_atom_but_H_ang": [1.3], "largest_move_of_a_slab_atom_but_H_ang": 0.13, "bader_charge_e": 0.24, "atoms'_Hirshfeld_moments_muB": [0.9], "moment_of_the_cell_muB": 0.9, "work_function_eV": 3.45}}, "free_atom's_unpaired_electrons": {"r²SCAN+rVV10": 3.0, "RPBE": 3.0, "PBEsol": 3.0}, "bulk_metal_cohesive_energy_eV": {"r²SCAN+rVV10": 5.79, "RPBE": 4.99, "PBEsol": 6.67}, "clean_slab_in_r²SCAN+rVV10": {"work_function_eV": 3.55}, "other_runs": "Those of the lone adatom, the clean slab and the other references are in this pair's record of two atoms, and each smaller cluster's in its own.", "notes_on_the_results": {"doubts": ["With 5 and 6 Rh a learned potential gave a lower structure that came too near its periodic image, such as an endless chain, so a larger cell may hold a lower and longer shape.", "With 1, 2, 3, 4, 5 and 6 Rh a reacted structure lies lower in r²SCAN+rVV10, so the intact ones that the energies use are only metastable.", "The program questioned the state or energy of the flat cluster of 5 in RPBE (unconfirmed_state), the heaped cluster in r²SCAN+rVV10 (unconfirmed_state), the heaped cluster in RPBE (unconfirmed_state) and the heaped cluster in PBEsol (unconfirmed_state)."]}, "run_times": ["relaxations with a learned potential, and not DFT, 4 runs (118 atoms): 1 to 23 s each on one shared H100.", "search for a cluster's structures on the learned potential PET-MAD-S v1.6.0 (118 atoms): 1,378 s on 8 vCPUs (AMD EPYC).", "search for a cluster's structures on the learned potential PET-OMat-S v1.0.0 (118 atoms): 846 s on 8 vCPUs (AMD EPYC).", "r²SCAN+rVV10 points of a first look at a cluster (first steps chosen on PET-OMat-S v1.0.0, corrected to them), in the DFT code, 12 runs (118 atoms): 110 to 448 s each on 16 vCPUs (AMD EPYC, Intel Xeon, Intel Xeon 6975P-C).", "r²SCAN+rVV10 points of a first look at a cluster, in the DFT code, 4 runs (118 atoms): 112 to 207 s each on 16 vCPUs (AMD EPYC, Intel Xeon).", "r²SCAN+rVV10 points of a first look at a cluster (first steps chosen on PET-MAD-S v1.6.0, corrected to them), in the DFT code, 5 runs (118 atoms): 145 to 574 s each on 16 vCPUs (AMD EPYC, Intel Xeon, Intel Xeon 6975P-C).", "r²SCAN+rVV10 points that relax a cluster (first steps chosen on PET-OMat-S v1.0.0, corrected to them), in the DFT code, 3 runs (118 atoms): 224 to 972 s each on 16 vCPUs (AMD EPYC, AMD EPYC 9755, Intel Xeon).", "r²SCAN+rVV10 points that relax a cluster, in the DFT code (118 atoms): 217 s on 16 vCPUs (Intel Xeon 6975P-C).", "r²SCAN+rVV10 points that relax a cluster (first steps chosen on PET-MAD-S v1.6.0, corrected to them), in the DFT code (118 atoms): 217 s on 16 vCPUs (AMD EPYC).", "r²SCAN+rVV10 points that relax a cluster, with the search for lower states (first steps chosen on PET-OMat-S v1.0.0, corrected to them), in the DFT code (118 atoms): 2,906 s on 32 vCPUs (Intel Xeon).", "r²SCAN+rVV10 points that relax a cluster, with the search for lower states, in the DFT code (118 atoms): 2,896 s on 32 vCPUs (AMD EPYC 9755).", "r²SCAN+rVV10 points that relax a cluster, with the search for lower states (first steps chosen on PET-MAD-S v1.6.0, corrected to them), in the DFT code (118 atoms): 977 s on 32 vCPUs (Intel Xeon).", "RPBE points that relax a cluster, with the search for lower states (first steps chosen on PET-OMat-S v1.0.0, corrected to them), in the DFT code (118 atoms): 1,348 s on 32 vCPUs (AMD EPYC 9755).", "PBEsol points that relax a cluster, with the search for lower states (first steps chosen on PET-OMat-S v1.0.0, corrected to them), in the DFT code (118 atoms): 568 s on 32 vCPUs (AMD EPYC).", "r²SCAN+rVV10 single points of a cluster lifted off its slab, with the search for lower states, in the DFT code (6 atoms): 410 s on 8 vCPUs (AMD EPYC 9755)."]}